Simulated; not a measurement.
{"formula": "LaIr2GaGe", "space_group": "P4/nmm", "property": "Bader charges", "method": {"name": "r²SCAN, with Bader's analysis of the density", "program": "our DFT code", "known_error": "In our tests on over 100 crystals, our DFT code's and VASP's mean charges of an element differed by 0.01 e in the median, and by about 0.3 e at most, in perchlorates, where our DFT code's match a calculation with all the electrons."}, "notes": ["Sites are numbered by element in the order of the structure's list, and are given only where an element's atoms differ by 0.05 e or more.", "A Bader charge is not an oxidation state: in a salt it's usually smaller, and in an alloy it also counts how the atoms share the space.", "Our own script averages the atoms' charges, and gives any maximum of the density on a bond between two like atoms of a non-metal or metalloid to those atoms.", "Electrons between the atoms, as in an electride, count as an atom's unless the density has a maximum there.", "The values leave out spin–orbit coupling."], "values": {"mean_charges_e": {"La": 1.65, "Ir": -1.17, "Ga": 0.43, "Ge": 0.26}, "charges_of_unlike_sites_e": {"Ir1": -0.86, "Ir2": -1.48}, "mean_basin_volumes_Å3": {"La": 20.2, "Ir": 22.6, "Ga": 13.8, "Ge": 14.4}}, "structure": {"origin_choice": 2, "cell": {"a": 4.222, "c": 10.515}, "sites": [["La", "2c", 0.25, 0.25, 0.2517], ["Ir", "2a", 0.75, 0.25, 0], ["Ir", "2c", 0.25, 0.25, 0.6363], ["Ga", "2b", 0.75, 0.25, 0.5], ["Ge", "2c", 0.25, 0.25, 0.8738]], "relaxed_in": "r²SCAN", "starting_structure": "a guess, made by putting other elements into another crystal's structure, and relaxing or resizing it with learned potentials"}, "ground_state": {"method": "r²SCAN", "program": "our DFT code", "energy_above_hull_meV_per_atom": 0, "magnetic_order": "none"}, "run_times": {"this_property": ["Our DFT code, r²SCAN single point with Bader charges (10 atoms, 486 k-points): 38 s on 4 vCPUs (AMD EPYC)."]}}